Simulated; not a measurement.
{"material": "Pnma YCuS₂(101) on C2/c Bi₂Se₃O₁₀(100)", "family": "junctions of semiconductors and insulators", "design": {"substrate": "Bi2Se3O10", "film": "YCuS2", "fit": 1}, "method": "One abrupt interface between two stoichiometric slabs in vacuum, at 0 K, with the film strained to the substrate. Indices are on the axes of each space group's standard setting. Each crystal was relaxed beforehand in r²SCAN+rVV10 in VASP. The learned potential PET-MAD ranked its faces and endings, and with D3 chose the arrangement, and but for magnetic metals and some other magnets set the film's thinning and inner displacements and each slab's far face, which DFT holds as they are. r²SCAN+rVV10 in our DFT code (PAW, 480 eV, dipole correction) relaxed up to 6 Å on each side of the interface, and the same atoms of each slab alone, for up to three pairs of endings. The values are those of the pair with the highest work of separation less the cost of its two cuts, which is the potential's less what the bare slabs gain in DFT. Band edges are those of the unstrained bulk crystals in HSE06, plus any spin–orbit shift, lined up by the atoms' potentials in each slab's middle, and followed to the interface along any field there. The spin–orbit shifts of Bi₂Se₃O₁₀ are HSE06's own, on that build. They're how far the whole zone's edges move, against the mean potential, when the coupling is turned on. The spin–orbit shifts of YCuS₂ are from r²SCAN in VASP.", "check_against_measurements": {"summary": "The valence offsets were compared with published measurements on 103 pairs, whatever face was measured, and the conduction offsets on 40, many of them derived from measured gaps. They were 0.91 and 0.93 eV off (root mean square). Half of the valence offsets were within 0.38 eV, but 19 missed by over 1 eV, and the worst by 3.9 eV. Sorted afterwards, those with a face that is said to be made neutral by a partly filled plane, or with a warning of a field, did no better than predicting no change, and those with a gap of over 6 eV were about 1.2 eV off. The work and the dipole are unchecked. About a fifth of the library was added after this comparison: most of its magnets, ordered alloys and semimetals, every crystal of over 24 atoms, and those with Pr, Nd or a noble gas.", "properties": {"valence offset": {"bar": "missed, with a mean error in a change of 0.92 eV, against a bar of 0.35 and 1.76 for predicting no change", "least_change_taken_as_resolved": "0.95 eV"}, "conduction offset": {"bar": "missed, with a mean error in a change of 0.70 eV, against a bar of 0.35 and 1.42 for predicting no change", "least_change_taken_as_resolved": "0.95 eV"}}}, "known_limit": "Our DFT code often warns that a k-mesh, which is shifted off Γ, lacks the crystal's symmetry. For 107 bulk crystals with that warning, the HSE06 gaps were within 0.1 eV of VASP's. Its effect on the slabs is untested.", "warnings": ["Only those faces of Bi₂Se₃O₁₀ that have small cells were tried, so it may have one of lower energy.", "Nothing tests how far the two crystals would react in time, or whether this interface could be grown. Other faces, endings or oxygen contents can give very different values."], "caution": "Some of these results are doubtful; see the notes after them.", "substrate": {"formula": "Bi2Se3O10", "space_group": "C2/c", "lattice_lengths_A": [15.754, 7.417, 8.029], "face": "(100)", "cells_in_the_ending": 1, "outer_planes_before_relaxing": "O, SeO at 1.2 Å, O at 1.6 Å, O at 2.7 Å (the cut goes through a plane of Se₂O₄, and leaves it partly filled, with SeO₂)", "on_the_relaxed_bare_face": "each element's outermost atom lies at a depth of 0.0 Å for O, 0.7 Å for Se and 3.1 Å for Bi", "hse06_gap_eV": 4.45, "r2scan_rvv10_gap_without_spin_orbit_coupling_eV": 3.95, "spin_orbit_coupling_included": true, "bare_ionisation_energy_eV": 9.1, "bare_electron_affinity_eV": 4.66}, "film": {"formula": "YCuS2", "space_group": "Pnma", "lattice_lengths_A": [13.398, 3.93, 6.229], "face": "(101)", "cells_in_the_ending": 1, "outer_planes_before_relaxing": "CuS, CuS at 0.8 Å, S at 1.3 Å, Y₂ at 1.7 Å", "on_the_relaxed_bare_face": "each element's outermost atom lies at a depth of 0.0 Å for S, 0.6 Å for Cu and 1.7 Å for Y", "note": "The lattice lengths are the unstrained crystal's, and the bare levels the strained film's.", "hse06_gap_eV": 2.65, "r2scan_rvv10_gap_without_spin_orbit_coupling_eV": 1.89, "spin_orbit_coupling_included": true, "bare_ionisation_energy_eV": 6.17, "bare_electron_affinity_eV": 3.52}, "fit": "2 cells of YCuS₂(101) on 2 of Bi₂Se₃O₁₀(100), with [010] along [001], in 119.1 Å² and 308 atoms; the film is strained by +2.1% and +0.4% in the plane and −0.9% along its normal", "values": {"valence_offset_eV": 3.34, "conduction_offset_eV": 1.54, "work_of_separation_J_per_m2": 0.48, "shortest_distance_across_A": 2.16, "interface_dipole_eV": 0.4, "alignment": "staggered (type II), with the lower conduction edge in Bi₂Se₃O₁₀ and the higher valence edge in YCuS₂"}, "standard_errors": {}, "definitions": {"valence_offset_eV": "The film's valence edge less the substrate's.", "conduction_offset_eV": "The film's conduction edge less the substrate's.", "work_of_separation_J_per_m2": "The energy to part the interface into two relaxed slabs, with the film still strained.", "shortest_distance_across_A": "The shortest distance between an atom of the substrate and one of the film.", "interface_dipole_eV": "How far joining raises the film's levels against the substrate's, from where a common vacuum level puts them."}, "search": ["the learned potential PET-MAD, with D3's dispersion, relaxed 32 placings, and has a work of separation of 0.70 J/m² for this one", "Bi₂Se₃O₁₀ ends, before relaxing and in one cell of its face, in O, SeO at 1.2 Å, O at 1.6 Å, O at 2.7 Å (the cut goes through a plane of Se₂O₄, and leaves it partly filled, with SeO₂)", "YCuS₂ ends, before relaxing and in one cell of its face, in CuS, CuS at 0.8 Å, S at 1.3 Å, Y₂ at 1.7 Å"], "other_endings": [], "bonding": "shortest distance across 2.16 Å (Cu–O, the film's atom first); contacts within 1.17 times their covalent radii and 0.7 Å of both atoms' shortest: Cu–O 1.7 per nm² at 2.16–2.29 Å, Y–O 1.7 per nm² at 2.31–2.40 Å", "structure": {"cell_A": [[0.0, 8.029, 0.0], [-14.834, 0.0, 0.0], [0.0, 0.0, 60.48]], "symbols": "O O Se O O Se Se O O Bi Bi O O O O O O O O Bi Bi O O Se Se O O O O Se Se O O O O Se Se O O Bi Bi O O O O O O O O Bi Bi O O Se Se O O O O Se Se O O O O Se Se O O Bi Bi O O O O O O O O Bi Bi O O Se Se O O Se O O O O Se O O Se Se O O Bi Bi O O O O O O O O Bi Bi O O Se Se O O O O Se Se O O O O Se Se O O Bi Bi O O O O O O O O Bi Bi O O Se Se O O O O Se Se O O O O Se Se O O Bi Bi O O O O O O O O Bi Bi O O Se Se O O Se O O S Cu Cu S S Y Y S S Y Y S S Cu Cu S S Cu Cu S S Y Y S S Y Y S S Cu Cu S S Cu Cu S S Y Y S S Y Y S S Cu Cu S S Cu Cu S S Y Y S S Y Y S S Cu Cu S S Cu Cu S S Y Y S S Y Y S S Cu Cu S S Cu Cu S S Y Y S S Y Y S S Cu Cu S S Cu Cu S S Y Y S S Y Y S S Cu Cu S S Cu Cu S S Y Y S S Y Y S S Cu Cu S", "substrate_atoms": 180, "positions_from_the_learned_potential_A": [[-4.69, 4.58, 7.47], [-2.59, 6.29, 7.99], [-3.37, 4.92, 8.32], [-2.36, 3.59, 8.54], [-3.83, 4.99, 10.0], [-7.0, 3.93, 9.88], [-0.8, 7.86, 9.92], [-6.63, 5.57, 10.13], [-1.36, 1.4, 9.75], [-4.88, 6.81, 10.82], [-2.77, 2.9, 10.72], [-5.85, 3.02, 10.76], [-1.97, 7.11, 10.93], [-6.94, 0.03, 11.12], [-0.86, 3.88, 11.09], [-4.54, 0.78, 12.39], [-2.9, 4.75, 12.57], [-5.36, 5.73, 12.61], [-2.02, 1.63, 12.63], [-6.46, 1.98, 12.71], [-1.13, 6.1, 12.77], [-4.71, 3.25, 13.39], [-2.83, 7.27, 13.58], [-4.26, 4.85, 13.62], [-3.21, 0.91, 13.57], [-7.33, 3.87, 14.04], [-0.09, 7.89, 14.04], [-5.69, 1.31, 15.16], [-1.73, 5.33, 15.16], [-6.58, 7.97, 15.42], [-0.84, 3.96, 15.42], [-1.73, 2.59, 15.67], [-5.69, 6.6, 15.67], [-0.09, 0.03, 16.79], [-7.33, 4.04, 16.79], [-3.15, 6.97, 17.2], [-4.26, 2.96, 17.2], [-2.77, 0.6, 17.26], [-4.65, 4.62, 17.26], [-1.08, 1.84, 18.07], [-6.34, 5.86, 18.07], [-1.96, 6.21, 18.17], [-5.46, 2.2, 18.17], [-2.98, 3.03, 18.42], [-4.43, 7.05, 18.42], [-0.73, 3.91, 19.68], [-6.69, 7.92, 19.68], [-1.75, 0.73, 19.93], [-5.66, 4.74, 19.93], [-2.63, 5.1, 20.03], [-4.79, 1.08, 20.03], [-0.94, 6.34, 20.84], [-6.48, 2.32, 20.84], [-0.55, 8.0, 20.89], [-6.86, 3.98, 20.89], [-3.62, 6.91, 21.31], [-3.8, 2.9, 21.31], [-1.98, 4.35, 22.42], [-5.43, 0.34, 22.42], [-2.87, 2.98, 22.68], [-4.54, 7.0, 22.68], [-5.43, 5.63, 22.94], [-1.98, 1.61, 22.94], [-3.8, 3.07, 24.06], [-3.62, 7.08, 24.06], [-6.89, 2.05, 24.41], [-0.48, 6.03, 24.45], [-6.45, 3.66, 24.57], [-0.9, 7.67, 24.46], [-4.71, 4.89, 25.28], [-2.6, 0.83, 25.25], [-5.75, 1.21, 25.42], [-1.69, 5.25, 25.39], [-6.65, 6.1, 25.69], [-0.68, 2.03, 25.69], [-4.24, 6.83, 27.03], [-2.98, 3.17, 26.7], [-5.37, 3.87, 27.21], [-1.79, 7.73, 27.12], [-6.21, 0.12, 27.2], [-1.05, 4.04, 27.15], [-4.49, 1.38, 27.9], [-2.34, 5.43, 28.34], [-4.16, 3.06, 28.07], [-2.93, 7.03, 28.17], [-7.3, 1.97, 27.97], [-1.47, 3.3, 31.06], [-0.97, 1.96, 30.23], [-1.68, 0.58, 30.84], [-5.93, 3.3, 29.9], [-12.1, 4.58, 7.47], [-10.01, 6.29, 7.99], [-10.79, 4.92, 8.32], [-9.78, 3.59, 8.54], [-11.25, 4.99, 10.0], [-14.41, 3.93, 9.88], [-8.22, 7.86, 9.92], [-14.04, 5.57, 10.13], [-8.78, 1.4, 9.75], [-12.3, 6.81, 10.82], [-10.19, 2.9, 10.72], [-13.27, 3.02, 10.76], [-9.39, 7.11, 10.93], [-14.35, 0.03, 11.12], [-8.28, 3.88, 11.09], [-11.96, 0.78, 12.39], [-10.32, 4.75, 12.57], [-12.78, 5.73, 12.61], [-9.44, 1.63, 12.63], [-13.88, 1.98, 12.71], [-8.54, 6.1, 12.77], [-12.13, 3.25, 13.39], [-10.24, 7.27, 13.58], [-11.68, 4.85, 13.62], [-10.63, 0.91, 13.57], [-14.75, 3.87, 14.04], [-7.5, 7.89, 14.04], [-13.11, 1.31, 15.16], [-9.14, 5.33, 15.16], [-14.0, 7.97, 15.42], [-8.25, 3.96, 15.42], [-9.14, 2.59, 15.67], [-13.11, 6.6, 15.67], [-7.5, 0.03, 16.79], [-14.75, 4.04, 16.79], [-10.57, 6.97, 17.2], [-11.68, 2.96, 17.2], [-10.19, 0.6, 17.26], [-12.06, 4.62, 17.26], [-8.5, 1.84, 18.07], [-13.75, 5.86, 18.07], [-9.37, 6.21, 18.17], [-12.88, 2.2, 18.17], [-10.4, 3.03, 18.42], [-11.85, 7.05, 18.42], [-8.14, 3.91, 19.68], [-14.11, 7.92, 19.68], [-9.17, 0.73, 19.93], [-13.08, 4.74, 19.93], [-10.05, 5.1, 20.03], [-12.2, 1.08, 20.03], [-8.35, 6.34, 20.84], [-13.9, 2.32, 20.84], [-7.97, 8.0, 20.89], [-14.28, 3.98, 20.89], [-11.04, 6.91, 21.31], [-11.21, 2.9, 21.31], [-9.4, 4.35, 22.42], [-12.85, 0.34, 22.42], [-10.29, 2.98, 22.68], [-11.96, 7.0, 22.68], [-12.85, 5.63, 22.94], [-9.4, 1.61, 22.94], [-11.21, 3.07, 24.06], [-11.04, 7.08, 24.06], [-14.26, 2.06, 24.44], [-7.92, 6.06, 24.45], [-13.88, 3.68, 24.69], [-8.3, 7.71, 24.6], [-12.1, 4.95, 25.34], [-10.04, 0.87, 25.28], [-13.07, 1.18, 25.36], [-9.14, 5.26, 25.32], [-14.05, 6.17, 25.71], [-8.24, 2.2, 25.51], [-11.91, 6.98, 26.97], [-10.29, 2.9, 26.99], [-12.75, 3.83, 27.26], [-9.38, 7.79, 27.23], [-13.7, 0.17, 27.14], [-8.44, 4.07, 27.16], [-12.11, 1.4, 28.05], [-10.16, 5.37, 27.91], [-11.59, 3.01, 28.21], [-10.54, 7.0, 28.17], [-1.51, 2.18, 28.68], [-8.55, 3.44, 29.61], [-7.28, 2.38, 29.62], [-7.29, 0.96, 30.43], [-14.18, 1.79, 30.13], [-5.7, 7.84, 53.01], [-3.58, 7.84, 52.4], [-10.07, 1.82, 52.01], [-11.21, 7.84, 52.1], [-2.72, 1.81, 51.61], [-12.88, 1.81, 51.02], [-5.55, 1.82, 51.36], [-8.25, 1.81, 50.7], [-14.43, 7.84, 50.31], [-2.34, 7.84, 49.7], [-9.64, 7.83, 49.66], [-5.06, 7.84, 49.28], [-11.49, 1.81, 48.8], [-12.93, 7.83, 48.57], [-4.4, 1.81, 48.11], [-2.1, 1.81, 47.95], [-8.43, 7.84, 47.31], [-6.14, 7.83, 47.21], [-12.46, 1.8, 46.69], [-13.82, 7.83, 46.45], [-5.48, 1.81, 46.01], [-0.78, 1.82, 45.62], [-8.24, 1.81, 45.56], [-10.9, 1.8, 45.02], [-2.26, 7.85, 44.66], [-4.92, 7.82, 44.12], [-12.38, 7.82, 44.07], [-7.69, 7.83, 43.67], [-14.18, 1.81, 43.24], [-0.71, 7.83, 42.99], [-7.02, 1.8, 42.47], [-4.74, 1.8, 42.37], [-11.07, 7.84, 41.71], [-8.78, 7.83, 41.61], [-0.26, 1.8, 41.1], [-1.62, 7.83, 40.85], [-8.12, 1.81, 40.41], [-3.42, 1.82, 40.02], [-10.88, 1.81, 39.96], [-13.54, 1.8, 39.42], [-4.9, 7.85, 39.06], [-7.56, 7.82, 38.52], [-0.19, 7.82, 38.47], [-10.32, 7.83, 38.07], [-1.98, 1.81, 37.64], [-3.34, 7.83, 37.39], [-9.66, 1.8, 36.87], [-7.38, 1.8, 36.78], [-13.63, 7.82, 36.21], [-11.35, 7.79, 35.96], [-3.0, 1.82, 35.55], [-4.26, 7.85, 35.22], [-10.72, 1.79, 34.8], [-6.07, 1.86, 34.4], [-13.49, 1.77, 34.42], [-1.35, 1.84, 34.0], [-7.58, 7.86, 33.47], [-10.27, 7.78, 32.83], [-2.74, 7.93, 32.77], [-13.12, 7.73, 32.6], [-4.54, 1.84, 32.15], [-5.9, 8.01, 31.96], [-12.64, 1.74, 31.57], [-10.46, 1.66, 31.06], [-5.7, 3.82, 53.01], [-3.58, 3.82, 52.4], [-10.07, 5.83, 52.01], [-11.21, 3.82, 52.1], [-2.72, 5.83, 51.61], [-12.88, 5.83, 51.02], [-5.55, 5.83, 51.36], [-8.25, 5.83, 50.7], [-14.43, 3.82, 50.31], [-2.34, 3.82, 49.7], [-9.64, 3.82, 49.66], [-5.06, 3.82, 49.28], [-11.49, 5.83, 48.8], [-12.93, 3.82, 48.57], [-4.4, 5.82, 48.11], [-2.1, 5.83, 47.95], [-8.43, 3.82, 47.31], [-6.14, 3.82, 47.21], [-12.46, 5.81, 46.69], [-13.82, 3.81, 46.45], [-5.48, 5.82, 46.01], [-0.78, 5.84, 45.62], [-8.24, 5.83, 45.56], [-10.9, 5.81, 45.02], [-2.26, 3.83, 44.66], [-4.92, 3.81, 44.12], [-12.38, 3.81, 44.07], [-7.69, 3.82, 43.67], [-14.18, 5.83, 43.24], [-0.71, 3.82, 42.99], [-7.02, 5.81, 42.47], [-4.74, 5.81, 42.37], [-11.07, 3.82, 41.71], [-8.78, 3.82, 41.61], [-0.26, 5.81, 41.1], [-1.62, 3.81, 40.85], [-8.12, 5.82, 40.41], [-3.42, 5.84, 40.02], [-10.88, 5.83, 39.96], [-13.54, 5.81, 39.42], [-4.9, 3.83, 39.06], [-7.56, 3.81, 38.52], [-0.19, 3.81, 38.47], [-10.32, 3.82, 38.07], [-1.98, 5.83, 37.64], [-3.34, 3.82, 37.39], [-9.66, 5.81, 36.87], [-7.38, 5.81, 36.78], [-13.64, 3.75, 36.21], [-11.36, 3.79, 35.96], [-2.91, 5.86, 35.48], [-4.26, 3.86, 35.24], [-10.75, 5.77, 34.81], [-6.07, 5.86, 34.33], [-13.54, 5.78, 34.48], [-1.36, 5.88, 33.81], [-7.52, 3.84, 33.3], [-10.24, 3.7, 32.68], [-2.75, 3.82, 32.84], [-13.07, 3.81, 32.59], [-4.58, 5.94, 31.97], [-5.72, 3.91, 31.9], [-12.28, 5.79, 31.78], [-10.19, 5.8, 31.1]], "relaxed_positions_A": [[-4.69, 4.58, 7.47], [-2.59, 6.29, 7.99], [-3.37, 4.92, 8.32], [-2.36, 3.59, 8.54], [-3.83, 4.99, 10.0], [-7.0, 3.93, 9.88], [-0.8, 7.86, 9.92], [-6.63, 5.57, 10.13], [-1.36, 1.4, 9.75], [-4.88, 6.81, 10.82], [-2.77, 2.9, 10.72], [-5.85, 3.02, 10.76], [-1.97, 7.11, 10.93], [-6.94, 0.03, 11.12], [-0.86, 3.88, 11.09], [-4.54, 0.78, 12.39], [-2.9, 4.75, 12.57], [-5.36, 5.73, 12.61], [-2.02, 1.63, 12.63], [-6.46, 1.98, 12.71], [-1.13, 6.1, 12.77], [-4.71, 3.25, 13.39], [-2.83, 7.27, 13.58], [-4.26, 4.85, 13.62], [-3.21, 0.91, 13.57], [-7.33, 3.87, 14.04], [-0.09, 7.89, 14.04], [-5.69, 1.31, 15.16], [-1.73, 5.33, 15.16], [-6.58, 7.97, 15.42], [-0.84, 3.96, 15.42], [-1.73, 2.59, 15.67], [-5.69, 6.6, 15.67], [-0.09, 0.03, 16.79], [-7.33, 4.04, 16.79], [-3.15, 6.97, 17.2], [-4.26, 2.96, 17.2], [-2.77, 0.6, 17.26], [-4.65, 4.62, 17.26], [-1.08, 1.84, 18.07], [-6.34, 5.86, 18.07], [-1.96, 6.21, 18.17], [-5.46, 2.2, 18.17], [-2.98, 3.03, 18.42], [-4.43, 7.05, 18.42], [-0.73, 3.91, 19.68], [-6.69, 7.92, 19.68], [-1.75, 0.73, 19.93], [-5.66, 4.74, 19.93], [-2.63, 5.1, 20.03], [-4.79, 1.08, 20.03], [-0.94, 6.34, 20.84], [-6.48, 2.32, 20.84], [-0.55, 8.0, 20.89], [-6.86, 3.98, 20.89], [-3.62, 6.91, 21.31], [-3.8, 2.9, 21.31], [-1.98, 4.35, 22.42], [-5.43, 0.34, 22.42], [-2.87, 2.98, 22.68], [-4.54, 7.0, 22.68], [-5.43, 5.63, 22.94], [-1.98, 1.61, 22.94], [-3.8, 3.07, 24.06], [-3.62, 7.08, 24.06], [-6.92, 2.06, 24.41], [-0.48, 6.02, 24.52], [-6.44, 3.66, 24.56], [-0.92, 7.66, 24.5], [-4.7, 4.88, 25.35], [-2.59, 0.79, 25.37], [-5.81, 1.19, 25.43], [-1.7, 5.24, 25.42], [-6.65, 6.12, 25.7], [-0.71, 2.05, 25.73], [-4.24, 6.84, 27.03], [-3.04, 3.22, 26.72], [-5.4, 3.9, 27.24], [-1.8, 7.71, 27.18], [-6.25, 0.15, 27.25], [-1.09, 4.0, 27.26], [-4.51, 1.39, 27.89], [-2.39, 5.43, 28.39], [-4.2, 3.07, 28.12], [-2.97, 7.01, 28.22], [-7.34, 2.0, 27.91], [-1.41, 3.28, 31.02], [-0.99, 1.93, 30.18], [-1.67, 0.54, 30.75], [-5.92, 3.29, 29.82], [-12.1, 4.58, 7.47], [-10.01, 6.29, 7.99], [-10.79, 4.92, 8.32], [-9.78, 3.59, 8.54], [-11.25, 4.99, 10.0], [-14.41, 3.93, 9.88], [-8.22, 7.86, 9.92], [-14.04, 5.57, 10.13], [-8.78, 1.4, 9.75], [-12.3, 6.81, 10.82], [-10.19, 2.9, 10.72], [-13.27, 3.02, 10.76], [-9.39, 7.11, 10.93], [-14.35, 0.03, 11.12], [-8.28, 3.88, 11.09], [-11.96, 0.78, 12.39], [-10.32, 4.75, 12.57], [-12.78, 5.73, 12.61], [-9.44, 1.63, 12.63], [-13.88, 1.98, 12.71], [-8.54, 6.1, 12.77], [-12.13, 3.25, 13.39], [-10.24, 7.27, 13.58], [-11.68, 4.85, 13.62], [-10.63, 0.91, 13.57], [-14.75, 3.87, 14.04], [-7.5, 7.89, 14.04], [-13.11, 1.31, 15.16], [-9.14, 5.33, 15.16], [-14.0, 7.97, 15.42], [-8.25, 3.96, 15.42], [-9.14, 2.59, 15.67], [-13.11, 6.6, 15.67], [-7.5, 0.03, 16.79], [-14.75, 4.04, 16.79], [-10.57, 6.97, 17.2], [-11.68, 2.96, 17.2], [-10.19, 0.6, 17.26], [-12.06, 4.62, 17.26], [-8.5, 1.84, 18.07], [-13.75, 5.86, 18.07], [-9.37, 6.21, 18.17], [-12.88, 2.2, 18.17], [-10.4, 3.03, 18.42], [-11.85, 7.05, 18.42], [-8.14, 3.91, 19.68], [-14.11, 7.92, 19.68], [-9.17, 0.73, 19.93], [-13.08, 4.74, 19.93], [-10.05, 5.1, 20.03], [-12.2, 1.08, 20.03], [-8.35, 6.34, 20.84], [-13.9, 2.32, 20.84], [-7.97, 8.0, 20.89], [-14.28, 3.98, 20.89], [-11.04, 6.91, 21.31], [-11.21, 2.9, 21.31], [-9.4, 4.35, 22.42], [-12.85, 0.34, 22.42], [-10.29, 2.98, 22.68], [-11.96, 7.0, 22.68], [-12.85, 5.63, 22.94], [-9.4, 1.61, 22.94], [-11.21, 3.07, 24.06], [-11.04, 7.08, 24.06], [-14.26, 2.06, 24.52], [-7.92, 6.09, 24.46], [-13.87, 3.68, 24.73], [-8.31, 7.75, 24.62], [-12.12, 4.97, 25.51], [-10.06, 0.86, 25.37], [-13.1, 1.19, 25.44], [-9.14, 5.3, 25.3], [-14.07, 6.16, 25.77], [-8.29, 2.24, 25.48], [-11.94, 6.98, 27.02], [-10.28, 2.89, 27.03], [-12.75, 3.8, 27.33], [-9.36, 7.78, 27.28], [-13.67, 0.23, 27.3], [-8.43, 4.07, 27.18], [-12.02, 1.38, 28.08], [-10.22, 5.36, 27.84], [-11.54, 3.0, 28.29], [-10.52, 6.97, 28.26], [-1.63, 2.2, 28.64], [-8.52, 3.53, 29.52], [-7.3, 2.41, 29.59], [-7.32, 0.99, 30.36], [-14.21, 1.76, 29.91], [-5.68, 7.83, 52.92], [-3.56, 7.83, 52.31], [-10.05, 1.81, 51.92], [-11.2, 7.83, 52.01], [-2.7, 1.81, 51.52], [-12.86, 1.8, 50.93], [-5.54, 1.81, 51.27], [-8.24, 1.8, 50.61], [-14.42, 7.83, 50.22], [-2.33, 7.83, 49.61], [-9.63, 7.82, 49.57], [-5.04, 7.83, 49.19], [-11.47, 1.8, 48.71], [-12.92, 7.82, 48.48], [-4.38, 1.8, 48.02], [-2.08, 1.81, 47.86], [-8.41, 7.83, 47.22], [-6.13, 7.82, 47.12], [-12.44, 1.79, 46.61], [-13.8, 7.82, 46.36], [-5.46, 1.8, 45.92], [-0.77, 1.81, 45.53], [-8.22, 1.8, 45.47], [-10.88, 1.79, 44.93], [-2.25, 7.84, 44.57], [-4.91, 7.81, 44.03], [-12.37, 7.81, 43.98], [-7.67, 7.82, 43.58], [-14.16, 1.8, 43.15], [-0.69, 7.83, 42.9], [-7.01, 1.79, 42.38], [-4.72, 1.79, 42.29], [-11.05, 7.83, 41.62], [-8.76, 7.82, 41.52], [-0.24, 1.79, 41.01], [-1.61, 7.82, 40.76], [-8.1, 1.8, 40.32], [-3.4, 1.81, 39.93], [-10.86, 1.8, 39.87], [-13.52, 1.79, 39.33], [-4.88, 7.84, 38.98], [-7.54, 7.81, 38.43], [-0.17, 7.81, 38.38], [-10.31, 7.82, 37.98], [-1.96, 1.8, 37.55], [-3.33, 7.83, 37.3], [-9.64, 1.79, 36.78], [-7.36, 1.79, 36.69], [-13.59, 7.81, 36.11], [-11.3, 7.78, 35.88], [-3.0, 1.81, 35.49], [-4.26, 7.82, 35.14], [-10.68, 1.79, 34.68], [-6.08, 1.83, 34.32], [-13.46, 1.78, 34.36], [-1.31, 1.81, 33.93], [-7.55, 7.83, 33.33], [-10.26, 7.82, 32.74], [-2.73, 7.89, 32.8], [-13.11, 7.76, 32.45], [-4.51, 1.81, 32.04], [-5.72, 7.87, 31.97], [-12.58, 1.76, 31.51], [-10.42, 1.69, 30.9], [-5.68, 3.81, 52.92], [-3.56, 3.81, 52.31], [-10.05, 5.82, 51.92], [-11.2, 3.81, 52.01], [-2.7, 5.82, 51.52], [-12.86, 5.82, 50.93], [-5.54, 5.82, 51.27], [-8.24, 5.82, 50.61], [-14.42, 3.81, 50.22], [-2.33, 3.81, 49.61], [-9.63, 3.81, 49.57], [-5.04, 3.81, 49.19], [-11.47, 5.82, 48.71], [-12.92, 3.81, 48.48], [-4.38, 5.81, 48.02], [-2.08, 5.82, 47.86], [-8.41, 3.81, 47.22], [-6.13, 3.81, 47.12], [-12.44, 5.8, 46.61], [-13.8, 3.81, 46.36], [-5.46, 5.81, 45.92], [-0.77, 5.83, 45.53], [-8.22, 5.82, 45.47], [-10.88, 5.8, 44.93], [-2.25, 3.82, 44.57], [-4.91, 3.8, 44.03], [-12.37, 3.8, 43.98], [-7.67, 3.81, 43.58], [-14.16, 5.82, 43.15], [-0.69, 3.81, 42.9], [-7.01, 5.8, 42.38], [-4.72, 5.8, 42.29], [-11.05, 3.81, 41.62], [-8.76, 3.81, 41.52], [-0.24, 5.8, 41.01], [-1.61, 3.81, 40.76], [-8.1, 5.81, 40.32], [-3.4, 5.83, 39.93], [-10.86, 5.82, 39.87], [-13.52, 5.8, 39.33], [-4.88, 3.82, 38.98], [-7.54, 3.8, 38.43], [-0.17, 3.8, 38.38], [-10.31, 3.81, 37.98], [-1.96, 5.82, 37.55], [-3.33, 3.81, 37.3], [-9.64, 5.8, 36.78], [-7.36, 5.8, 36.69], [-13.61, 3.78, 36.1], [-11.31, 3.79, 35.87], [-2.93, 5.84, 35.42], [-4.26, 3.84, 35.16], [-10.69, 5.78, 34.68], [-6.08, 5.82, 34.29], [-13.48, 5.79, 34.39], [-1.31, 5.85, 33.76], [-7.52, 3.81, 33.17], [-10.26, 3.73, 32.64], [-2.72, 3.8, 32.85], [-13.06, 3.82, 32.44], [-4.52, 5.89, 31.83], [-5.64, 3.89, 31.88], [-12.29, 5.8, 31.65], [-10.18, 5.83, 30.95]], "largest_force_eV_per_A": 0.066}, "notes_on_the_results": {"warnings": ["Bi₂Se₃O₁₀'s bare levels, and so the dipole, are those of its partly filled plane, and may be far from a real surface's. So may the line-up, where the crystals hardly bond.", "The joined cell has rearranged, moving an atom of O in Bi₂Se₃O₁₀ by 2.4 Å, and another search could end elsewhere.", "Alone, the slab of Bi₂Se₃O₁₀ has rearranged, moving an atom of O by 1.4 Å. Its bare levels are that slab's, and the work is measured against it.", "The comparison with measurements had no search of the whole zone, and took every spin–orbit shift from r²SCAN, so it doesn't test how the edges of Bi₂Se₃O₁₀ are found here."]}, "run_times": ["structure search with the learned potential PET-MAD and D3 (308 atoms): 1,981 s on 16 vCPUs (AMD EPYC).", "r²SCAN+rVV10 potentials and edges of a bulk crystal in our DFT code, 2 runs (16 to 30 atoms): 5 to 12 s each on 16 vCPUs (AMD EPYC).", "HSE06 band edges of a bulk crystal in our DFT code (30 atoms): 10 s on 60 vCPUs (AMD EPYC).", "HSE06 band edges of a bulk crystal in our DFT code (16 atoms): 10 s on 16 vCPUs (AMD EPYC).", "r²SCAN+rVV10 relaxation of a slab in our DFT code, 3 runs (128 to 308 atoms): 134 to 2,324 s each on 16 vCPUs (AMD EPYC, Intel Xeon).", "r²SCAN+rVV10 single point of a slab in our DFT code (308 atoms): 701 s on 60 vCPUs (Intel Xeon).", "r²SCAN+rVV10 single point of a slab in our DFT code, 2 runs (128 to 180 atoms): 140 to 262 s each on 16 vCPUs (AMD EPYC, Intel Xeon).", "HSE06 band edges of Bi₂Se₃O₁₀, at listed points and over the zone, in our DFT code (30 atoms): 31 s on 16 vCPUs (Intel Xeon).", "HSE06 band edges of Bi₂Se₃O₁₀ over the zone, without and with spin–orbit coupling, each started from r²SCAN, in our DFT code (30 atoms): 659 s on 16 vCPUs (Intel Xeon).", "HSE06 band edges of YCuS₂, at listed points and over the zone, in our DFT code (16 atoms): 17 s on 16 vCPUs (AMD EPYC)."]}